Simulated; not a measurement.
{"series": "Adsorption of the hydrides of C, N, O and F on β-Si₃N₄(10-10) with 4.5 NH₂ and 4.5 NH per nm², beyond DFT", "what_changes": "the element", "about": "These values are gathered from the members' own records, and the series may have further members that aren't given here. A pair of members is compared in the methods that have both. The methods disagree on it if two put it in opposite orders, each by more than any stated margin, and it's otherwise too close to tell if one is within that margin. Signs are counted likewise. A percentage is null where the mean size is within the margin. Agreement between methods doesn't show that they're right.", "quantities": [{"quantity": "adsorption energy, in eV", "methods_and_checks": ["Plane-wave PAW DFT, with one adsorbate in a periodic slab's cell. A learned potential proposed the poses, r²SCAN+rVV10 relaxed the best, and the other functionals took its lowest structure, which they relaxed again on metals and left as it was elsewhere, so another form may be lower in them. Each value is for the lowest structure found in which the adsorbate stays whole, counted from the clean slab and the free adsorbate, and is negative for binding. A member that reacted in every start, or in effect in its lowest structure, is missing. Reactions weren't searched for and no barrier was calculated, so a member with no remark on a lower product may be only metastable too. Members can also differ in their cell, as each one's coverage shows, and unlike surfaces in their slab's thickness and in how fully they're ended. The methods beyond DFT are single points on r²SCAN+rVV10's structures. The RPA takes the whole slab and PBEsol's orbitals, and rSE adds renormalised single excitations. A CCSD(T)-corrected value is RPA+rSE's on the slab, or failing that r²SCAN+rVV10's, plus CCSD(T)'s difference from it on a capped cluster."], "members": [{"member": "NH3", "note": "0.8 per nm²; hydrogen-bonded; in r²SCAN+rVV10 its class is unchecked against measurements; in CCSD(T) its class is unchecked against measurements", "CCSD(T)-corrected": -0.35, "RPA+rSE": -0.37, "RPA": -0.28, "r²SCAN+rVV10": -0.4, "rev-vdW-DF2": -0.38, "RPBE-D3": -0.39, "HSE06-D3": -0.43, "ωB97M-V": -0.38}, {"member": "H2O", "note": "0.8 per nm²; hydrogen-bonded; in r²SCAN+rVV10 its class is unchecked against measurements; in CCSD(T) its class is unchecked against measurements", "CCSD(T)-corrected": -0.51, "RPA+rSE": -0.55, "RPA": -0.44, "r²SCAN+rVV10": -0.6, "rev-vdW-DF2": -0.57, "RPBE-D3": -0.55, "HSE06-D3": -0.59, "ωB97M-V": -0.54}, {"member": "HF", "note": "0.8 per nm²; hydrogen-bonded; in r²SCAN+rVV10 its class is unchecked against measurements; in CCSD(T) its class is unchecked against measurements", "CCSD(T)-corrected": -0.69, "RPA+rSE": -0.77, "RPA": -0.62, "r²SCAN+rVV10": -0.87, "rev-vdW-DF2": -0.83, "RPBE-D3": -0.76, "HSE06-D3": -0.79, "ωB97M-V": -0.73}], "agreement": {"margin": 0.05, "all methods": {"on_each_member's_sign": {"agree": 3, "disagree": 0}, "on_each_pair's_order": {"agree": 3, "disagree": 0}}, "RPA+rSE against CCSD(T)-corrected": {"on_each_member's_sign": {"agree": 3, "disagree": 0}, "on_each_pair's_order": {"agree": 3, "disagree": 0}, "mean_difference": -0.0467, "mean_absolute_difference_as_percent_of_the_mean_size": 9.0, "mean_absolute_difference_in_changes_between_members_as_percent_of_their_mean_size": 17.6}, "RPA against CCSD(T)-corrected": {"on_each_member's_sign": {"agree": 3, "disagree": 0}, "on_each_pair's_order": {"agree": 3, "disagree": 0}, "mean_difference": 0.07, "mean_absolute_difference_as_percent_of_the_mean_size": 13.5, "mean_absolute_difference_in_changes_between_members_as_percent_of_their_mean_size": 0.0}, "r²SCAN+rVV10 against CCSD(T)-corrected": {"on_each_member's_sign": {"agree": 3, "disagree": 0}, "on_each_pair's_order": {"agree": 3, "disagree": 0}, "mean_difference": -0.107, "mean_absolute_difference_as_percent_of_the_mean_size": 20.6, "mean_absolute_difference_in_changes_between_members_as_percent_of_their_mean_size": 38.2}, "rev-vdW-DF2 against CCSD(T)-corrected": {"on_each_member's_sign": {"agree": 3, "disagree": 0}, "on_each_pair's_order": {"agree": 3, "disagree": 0}, "mean_difference": -0.0767, "mean_absolute_difference_as_percent_of_the_mean_size": 14.8, "mean_absolute_difference_in_changes_between_members_as_percent_of_their_mean_size": 32.4}, "RPBE-D3 against CCSD(T)-corrected": {"on_each_member's_sign": {"agree": 3, "disagree": 0}, "on_each_pair's_order": {"agree": 3, "disagree": 0}, "mean_difference": -0.05, "mean_absolute_difference_as_percent_of_the_mean_size": 9.7, "mean_absolute_difference_in_changes_between_members_as_percent_of_their_mean_size": 8.8}, "HSE06-D3 against CCSD(T)-corrected": {"on_each_member's_sign": {"agree": 3, "disagree": 0}, "on_each_pair's_order": {"agree": 3, "disagree": 0}, "mean_difference": -0.0867, "mean_absolute_difference_as_percent_of_the_mean_size": 16.8, "mean_absolute_difference_in_changes_between_members_as_percent_of_their_mean_size": 5.9}, "ωB97M-V against CCSD(T)-corrected": {"on_each_member's_sign": {"agree": 3, "disagree": 0}, "on_each_pair's_order": {"agree": 3, "disagree": 0}, "mean_difference": -0.0333, "mean_absolute_difference_as_percent_of_the_mean_size": 6.5, "mean_absolute_difference_in_changes_between_members_as_percent_of_their_mean_size": 2.9}}}]}